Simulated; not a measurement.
{"formula": "Hf3Ti2Pt3", "space_group": "P6_3/mcm", "property": "Bader charges", "method": {"name": "r²SCAN, with Bader's analysis of the density", "program": "our DFT code", "known_error": "In our tests on over 100 crystals, our DFT code's and VASP's mean charges of an element differed by 0.01 e in the median, and by about 0.3 e at most, in perchlorates, where our DFT code's match a calculation with all the electrons."}, "notes": ["A Bader charge is not an oxidation state: in a salt it's usually smaller, and in an alloy it also counts how the atoms share the space.", "Our own script averages the atoms' charges, and gives any maximum of the density on a bond between two like atoms of a non-metal or metalloid to those atoms.", "Electrons between the atoms, as in an electride, count as an atom's unless the density has a maximum there.", "The values leave out spin–orbit coupling."], "caution": "The crystal's structure or ground state is in some doubt; see the notes after the results.", "values": {"mean_charges_e": {"Hf": 1.51, "Ti": 1.31, "Pt": -2.38}, "mean_basin_volumes_Å3": {"Hf": 15.5, "Ti": 10.1, "Pt": 25.7}}, "structure": {"cell": {"a": 8.05, "c": 5.129}, "sites": [["Hf", "6g", 0.2484, 0, 0.25], ["Ti", "4d", "1/3", "2/3", 0], ["Pt", "6g", 0.5973, 0, 0.25]], "relaxed_in": "r²SCAN", "starting_structure": "a guess, made by putting other elements into another crystal's structure, and relaxing or resizing it with learned potentials"}, "ground_state": {"method": "r²SCAN", "program": "our DFT code", "energy_above_hull_meV_per_atom": 0, "magnetic_order": "antiferromagnetic"}, "notes_on_the_results": {"notes": ["The remaining notes are on the crystal's structure and ground state.", "Only some starts reach its moments, and DFT often gives such a metal moments that the real one lacks, so this one's may not be real.", "In its magnetic order, a distortion shifts atoms by up to 0.01 Å, which is averaged out in the structure that is given."]}, "run_times": {"this_property": ["Our DFT code, r²SCAN single point with Bader charges (32 atoms, 180 k-points, spin-polarised): 12 min on 16 vCPUs (Intel Xeon)."]}}